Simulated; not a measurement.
{"property": "cleavage with guests", "host": "Fe", "host_structure": "bcc", "plane": "(1 1 0)", "guest": "Ge on Fe sites", "coverage": "4.55 per nm², which is 1 in 4 of the plane's own cells", "series": ["The cleavage of bcc Fe on (1 1 0), with guests on Fe sites, 1 in 4 cells", "The cleavage of bcc Fe on (1 1 0), with Ge on Fe sites"], "definition": "The guests lie in an ordered sheet at the cut. The work of separation is the energy to part the crystal at a cut, per unit area, and so is the sum of the two new faces' energies. The rigid one moves the two sides apart with no atom relaxed, and the traction is its slope with the opening. The relaxed work's change for each guest is the guest's energy on the new face less that in the crystal, which is the segregation energy in Rice and Wang's theory of embrittlement. A negative one weakens the crystal. The number of guests is fixed, as in a fast fracture, and every cell is neutral. The relaxed work takes them from their lowest form in the crystal to their lowest on a face, and the rigid one parts the crystal as it has relaxed around them. The rigid values are those of one cut. The cut one layer further along, or one that leaves the guests on the other half, can be weaker. Other defects of the same atoms in the crystal, such as an interstitial guest beside a vacancy, weren't searched, and may be lower. The z axis is the plane's normal, so a slab's upper face is (1 1 0).", "method": "PBEsol in VASP 6.6.1 (a patched build), on 28 sites that are 13.8 Å thick, in a cell of 4.83 × 4.83 Å at 109°, with about 12.5 Å of vacuum once they're apart. The learned potential PET-OMat ranked the plane's cuts, of which PBEsol's lowest was taken, and searched the clean faces for a reconstruction in this cell. It then relaxed the guest from the faces' outermost Fe sites, and from each sort of Fe site in the crystal, in 22 relaxations. PBEsol relaxed the lowest forms, and every value and structure here is DFT's. In the crystal the plane's lattice and the cell's lean were held, and its height relaxed on the coarser mesh, so the traction at no opening isn't quite zero. The guest was given no moment of its own in its relaxations. Proposed forms in which a layer peels off, or a whole dense plane of a clean face slides onto other sites, were left out, since in a metastable crystal they begin another phase. The slab's middle, with 4 of its atoms, was held as in the crystal. The rest was relaxed on 32 k-points, and the energy is on 100 k-points, with Methfessel–Paxton smearing of 0.16 eV and, where its faces differ, a dipole correction. A relaxation had that only if the slab has a gap and its two vacuum levels differ by over 1 eV. The closed cell has the same points in the plane, and its cut was opened by lengthening its third vector, with fewer points along that as it opens, which can move the curve's tail by up to 3% of the work. All values are from plane waves to 600 eV and the PAW datasets Fe_sv_GW and Ge_d_GW. Stresses were corrected for the basis's Pulay stress. The runs had collinear spin, from a ferromagnetic start. r²SCAN, RPBE and r²SCAN+rVV10 repeated the key energies, and the traction at PBEsol's peak, as single points on its structures, strained to their own lattices, but for r²SCAN+rVV10, which is on r²SCAN's. The other functionals had the starting moments of PBEsol's magnetic states, and tried no others. Bader's charges are from critic2. Neighbours are listed out to 2.95 Å, or to 1.22 times the nearest one's distance if that is more, and gaps are those on the k-mesh. There is no spin–orbit coupling, zero-point motion or temperature.", "known_errors": "On the cases calculated so far, the main method missed its check against published measurements, most of them taken from abstracts or at second hand: against solutes' measured enthalpies of segregation to elements' surfaces, the sign was right in 63 of 69. The size was off by 85% (0.33 eV) at the median of 30, and typically 1.7 times the measured one, and the order was right in 87% of the pairs whose measurements differ by over 30%. In a few tests, a finer k-mesh, a thicker slab or single points in a second code, our DFT code, moved a guest's change in the relaxed work by about 0.01 eV, or under 1% of its cell's work. A harder search of 9 random cases moved none by over 0.01 eV. Those forms are included, but a face, or a guest on a site, may have a lower one too. The changes in the rigid work and the traction depend far more on the guest's form, and on how it lies to the cut: with N in AlN, two equally low forms give the first as 0.0 and −1.0 eV. r²SCAN overstates ferromagnetic metals' moments, so PBEsol is the main method here.", "change_in_the_relaxed_work_eV_per_guest": {"PBEsol": -1.34, "r2SCAN": -0.98, "RPBE": -1.12, "r2SCAN+rVV10": -0.98}, "agreement_on_that_change": "The methods agree on the sign. They span 0.36 eV, or 33% of their mean size.", "change_in_the_relaxed_work_percent": {"PBEsol": -16.6, "r2SCAN": -13.3, "RPBE": -17.5, "r2SCAN+rVV10": -11.8}, "change_in_the_rigid_work_eV_per_guest": {"PBEsol": -1.23, "r2SCAN": -0.91, "RPBE": -1.02, "r2SCAN+rVV10": -0.92}, "change_in_the_peak_traction_percent": {"PBEsol": -13.2, "r2SCAN": -6.8, "RPBE": -10.5, "r2SCAN+rVV10": -6.7}, "agreement_on_the_traction's_change": "The methods agree on the sign. They span 6.5 percentage points, or 70% of their mean size.", "relaxed_work_of_separation_J_per_m2": {"with_guests": {"PBEsol": 4.91, "r2SCAN": 4.41, "RPBE": 3.65, "r2SCAN+rVV10": 5.04}, "clean": {"PBEsol": 5.89, "r2SCAN": 5.09, "RPBE": 4.42, "r2SCAN+rVV10": 5.71}}, "peak_traction_GPa": {"with_guests": {"PBEsol": 35.1, "r2SCAN": 30.8, "RPBE": 27.0, "r2SCAN+rVV10": 32.6}, "clean": {"PBEsol": 40.4, "r2SCAN": 33.1, "RPBE": 30.2, "r2SCAN+rVV10": 34.9}}, "cut": {"bonds_broken_in_the_cell": "8 Fe–Fe of 2.41 Å, 8 Fe–Fe of 2.79 Å", "outermost_atoms": "4 Fe on both faces", "gap_between_its_atomic_planes_ang": 1.97}, "perfect_crystal_PBEsol": {"space_group": "Im-3m (229)", "conventional_cell_to_which_the_indices_refer": {"a_ang": 2.788}, "atoms": [{"element": "Fe", "neighbours_ang": "8 Fe at 2.415, 6 Fe at 2.788", "bader_charge_e": 0.0, "moment_muB": 2.11}]}, "guest_in_the_crystal_PBEsol": {"distance_from_the_cut's_middle_ang": 1.0, "neighbours_ang": "4 Fe at 2.415, 4 Fe at 2.466, 6 Fe at 2.791", "bader_charge_e": -0.1, "moment_muB": -0.1, "expansion_along_the_normal_ang": 0.06, "starts_on_the_coarser_mesh": [{"start": "one of the search's", "ended": "as the one given"}], "structure": {"cell_ang": [[4.829, 0.0, 0.0], [-1.61, 4.553, 0.0], [-0.805, -1.138, 13.861]], "atoms_ang": ["Fe 0.815 1.153 1.032", "Fe 1.610 2.276 2.977", "Fe 2.415 3.416 4.961", "Fe 3.218 4.552 6.920", "Fe 4.024 5.691 8.904", "Fe 4.819 6.815 10.849", "Fe -0.009 3.422 0.998", "Fe 0.805 4.553 2.985", "Fe 1.608 5.693 4.951", "Fe 2.417 6.827 6.930", "Fe 3.219 7.967 8.896", "Fe 4.034 9.099 10.883", "Fe 4.829 10.244 12.871", "Fe 3.229 1.132 0.998", "Fe 4.024 2.277 2.985", "Fe 4.831 3.413 4.951", "Fe 5.632 4.554 6.930", "Fe 6.439 5.691 8.896", "Fe 7.234 6.836 10.883", "Fe 8.048 7.967 12.871", "Fe 2.404 3.400 1.031", "Fe 3.220 4.553 2.985", "Fe 4.023 5.690 4.959", "Fe 4.830 6.831 6.922", "Fe 5.634 7.967 8.897", "Fe 6.449 9.120 10.850", "Fe 7.244 10.244 12.871", "Ge 5.634 7.967 12.871"]}}, "guest_on_a_face_PBEsol": {"face": "upper", "height_over_the_host's_outermost_atom_ang": 0.25, "neighbours_ang": "4 Fe at 2.427, 2 Fe at 2.599, 2 Fe at 2.800, 2 Fe at 2.940", "bader_charge_e": -0.22, "moment_muB": -0.12, "work_function_eV": {"upper_face": 4.7, "lower_face": 4.97}, "moment_muB_per_cell": 58.89, "starts_on_the_coarser_mesh": [{"start": "one of the search's", "ended": "as the one given"}], "structure": {"cell_ang": [[4.829, 0.0, 0.0], [-1.61, 4.553, 0.0], [0.0, 0.0, 24.3]], "atoms_ang": ["Fe 0.804 1.138 6.270", "Fe 1.608 2.276 8.234", "Fe 2.413 3.415 10.204", "Fe 3.218 4.553 12.164", "Fe 4.023 5.691 14.142", "Fe 4.830 6.832 16.116", "Fe -0.001 3.415 6.274", "Fe 0.804 4.552 8.229", "Fe 1.609 5.691 10.204", "Fe 2.413 6.829 12.164", "Fe 3.218 7.967 14.130", "Fe 4.035 9.097 16.117", "Fe 4.828 10.244 18.063", "Fe 3.218 1.138 6.274", "Fe 4.023 2.277 8.229", "Fe 4.828 3.415 10.204", "Fe 5.633 4.553 12.164", "Fe 6.438 5.691 14.130", "Fe 7.231 6.838 16.117", "Fe 8.047 7.967 18.063", "Fe 2.413 3.415 6.266", "Fe 3.218 4.553 8.234", "Fe 4.023 5.691 10.201", "Fe 4.828 6.829 12.164", "Fe 5.633 7.967 14.131", "Fe 6.435 9.103 16.116", "Fe 7.242 10.244 18.055", "Ge 5.633 7.967 18.311"]}}, "clean_slab_PBEsol": {"work_function_eV": 4.96, "moment_muB_per_cell": 61.67, "largest_move_from_the_crystal's_sites_ang": 0.02}, "rigid_opening_with_guests_PBEsol": {"columns": ["opening_ang", "energy_J_per_m2", "traction_GPa", "largest_moment_muB"], "rows": ["0 | 0.0 | 0.48 | 2.26", "0.25 | 0.41 | 27.6 | 2.38", "0.45 | 1.049 | 34.6 | 2.45", "0.53 | 1.329 | 35.1 | 2.47", "0.65 | 1.748 | 34.3 | 2.5", "0.9 | 2.554 | 29.3 | 2.53", "1.4 | 3.719 | 17.3 | 2.55", "2.2 | 4.593 | 6.03 | 2.54", "apart | 4.998 | – | 2.54"]}, "rigid_opening_clean_PBEsol": {"columns": ["opening_ang", "energy_J_per_m2", "traction_GPa", "largest_moment_muB"], "rows": ["0 | 0.0 | 0.29 | 2.11", "0.25 | 0.443 | 30.4 | 2.24", "0.45 | 1.163 | 39.3 | 2.31", "0.56 | 1.605 | 40.4 | 2.34", "0.65 | 1.967 | 39.9 | 2.36", "0.9 | 2.915 | 34.7 | 2.41", "1.4 | 4.304 | 20.9 | 2.45", "2.2 | 5.369 | 7.44 | 2.46", "apart | 5.894 | – | 2.43"]}, "run_times": ["PBEsol relaxation of the crystal, in VASP (1 atoms): 169 s on 16 vCPUs (AMD EPYC).", "a search of cuts and their faces on the learned potential PET-OMat (7 atoms): 67 s on 16 vCPUs (AMD EPYC).", "PBEsol relaxation of a slab, in VASP (7 atoms): 270 s on 16 vCPUs (AMD EPYC).", "PBEsol relaxation of a slab, from a shake, in VASP (7 atoms): 557 s on 16 vCPUs (AMD EPYC).", "a search of faces in a wider cell on the learned potential PET-OMat (28 atoms): 233 s on 16 vCPUs (AMD EPYC).", "PBEsol relaxation of a slab, in VASP, 2 runs (28 atoms): 2,000 to 5,493 s each on 32 vCPUs (AMD EPYC).", "PBEsol relaxation of a slab, from a shake, in VASP (28 atoms): 5,585 s on 32 vCPUs (AMD EPYC).", "a search of a guest's sites on the learned potential PET-OMat (28 atoms): 64 s on 16 vCPUs (AMD EPYC).", "PBEsol single point of the closed cell, in VASP, 3 runs (28 atoms): 568 to 5,125 s each on 32 vCPUs (AMD EPYC, Intel Xeon).", "PBEsol single point of a slab, in VASP, 4 runs (28 atoms): 3,114 to 4,546 s each on 32 vCPUs (AMD EPYC, Intel Xeon).", "PBEsol single point of a partly opened cut, in VASP, 14 runs (28 atoms): 2,906 to 5,920 s each on 32 vCPUs (AMD EPYC).", "r²SCAN relaxation of the crystal, in VASP (1 atoms): 167 s on 16 vCPUs (AMD EPYC).", "r²SCAN single point of the closed cell, in VASP, 2 runs (28 atoms): 4,064 to 5,014 s each on 32 vCPUs (AMD EPYC).", "r²SCAN single point of a slab, in VASP, 4 runs (28 atoms): 3,963 to 9,460 s each on 32 vCPUs (AMD EPYC).", "r²SCAN single point of a partly opened cut, in VASP, 2 runs (28 atoms): 6,422 to 7,721 s each on 32 vCPUs (AMD EPYC).", "RPBE relaxation of the crystal, in VASP (1 atoms): 84 s on 16 vCPUs (AMD EPYC).", "RPBE single point of the closed cell, in VASP, 2 runs (28 atoms): 3,640 to 5,569 s each on 32 vCPUs (AMD EPYC).", "RPBE single point of a slab, in VASP, 4 runs (28 atoms): 3,108 to 5,196 s each on 32 vCPUs (AMD EPYC).", "RPBE single point of a partly opened cut, in VASP, 2 runs (28 atoms): 5,280 to 5,796 s each on 32 vCPUs (AMD EPYC).", "r²SCAN+rVV10 single point of the closed cell, in VASP, 2 runs (28 atoms): 4,925 to 5,941 s each on 32 vCPUs (Intel Xeon).", "r²SCAN+rVV10 single point of a slab, in VASP, 4 runs (28 atoms): 5,366 to 6,841 s each on 32 vCPUs (AMD EPYC, Intel Xeon).", "r²SCAN+rVV10 single point of a partly opened cut, in VASP, 2 runs (28 atoms): 5,988 to 8,282 s each on 32 vCPUs (AMD EPYC).", "PBEsol relaxation of the crystal with its guest, in VASP (28 atoms): 2,328 s on 32 vCPUs (AMD EPYC)."]}